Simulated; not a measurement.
{"material": "P6₃/mmc MoS₂(0001) on Pm-3m KMgH₃(110)", "family": "junctions of semiconductors and insulators", "design": {"substrate": "KMgH3", "film": "MoS2", "fit": 1}, "method": "One abrupt interface between two stoichiometric slabs in vacuum, at 0 K, with the film strained to the substrate. Indices are on the axes of each space group's standard setting. Each crystal was relaxed beforehand in r²SCAN+rVV10 in VASP. The learned potential PET-MAD ranked its faces and endings, and with D3 chose the arrangement, and but for magnetic metals and some other magnets set the film's thinning and inner displacements and each slab's far face, which DFT holds as they are. r²SCAN+rVV10 in our DFT code (PAW, 480 eV, dipole correction) relaxed up to 6 Å on each side of the interface, and the same atoms of each slab alone, for up to three pairs of endings. The values are those of the pair with the highest work of separation less the cost of its two cuts, which is the potential's less what the bare slabs gain in DFT. Band edges are those of the unstrained bulk crystals in HSE06, plus any spin–orbit shift from r²SCAN in VASP, lined up by the atoms' potentials in each slab's middle, and followed to the interface along any field there.", "check_against_measurements": {"summary": "The valence offsets were compared with published measurements on 103 pairs, whatever face was measured, and the conduction offsets on 40, many of them derived from measured gaps. They were 0.91 and 0.93 eV off (root mean square). Half of the valence offsets were within 0.38 eV, but 19 missed by over 1 eV, and the worst by 3.9 eV. Sorted afterwards, those with a face that is said to be made neutral by a partly filled plane, or with a warning of a field, did no better than predicting no change, and those with a gap of over 6 eV were about 1.2 eV off. The work and the dipole are unchecked. About a fifth of the library was added after this comparison: most of its magnets, ordered alloys and semimetals, every crystal of over 24 atoms, and those with Pr, Nd or a noble gas.", "properties": {"valence offset": {"bar": "missed, with a mean error in a change of 0.92 eV, against a bar of 0.35 and 1.76 for predicting no change", "least_change_taken_as_resolved": "0.95 eV"}, "conduction offset": {"bar": "missed, with a mean error in a change of 0.70 eV, against a bar of 0.35 and 1.42 for predicting no change", "least_change_taken_as_resolved": "0.95 eV"}}}, "warnings": ["Nothing tests how far the two crystals would react in time, or whether this interface could be grown. Other faces, endings or oxygen contents can give very different values."], "caution": "Some of these results are doubtful; see the notes after them.", "substrate": {"formula": "KMgH3", "space_group": "Pm-3m", "lattice_lengths_A": [3.974, 3.974, 3.974], "face": "(110)", "cells_in_the_ending": 1, "outer_planes_before_relaxing": "H, KMgH at 1.4 Å, H₂ at 2.8 Å (the cut goes through a plane of H₂, and leaves it partly filled, with H)", "on_the_relaxed_bare_face": "each element's outermost atom lies at a depth of 0.0 Å for H, 1.0 Å for K and 1.3 Å for Mg", "hse06_gap_eV": 3.62, "r2scan_rvv10_gap_without_spin_orbit_coupling_eV": 3.22, "spin_orbit_coupling_included": false, "bare_ionisation_energy_eV": 6.0, "bare_electron_affinity_eV": 2.38}, "film": {"formula": "MoS2", "space_group": "P6_3/mmc", "lattice_lengths_A": [3.175, 3.175, 12.402], "face": "(0001)", "cells_in_the_ending": 1, "outer_planes_before_relaxing": "S, Mo at 1.6 Å", "on_the_relaxed_bare_face": "each element's outermost atom lies at a depth of 0.0 Å for S and 1.5 Å for Mo", "note": "The lattice lengths are the unstrained crystal's, and the bare levels the strained film's.", "hse06_gap_eV": 1.45, "r2scan_rvv10_gap_without_spin_orbit_coupling_eV": 1.01, "spin_orbit_coupling_included": true, "bare_ionisation_energy_eV": 5.79, "bare_electron_affinity_eV": 4.34}, "fit": "10 cells of MoS₂(0001) on 4 of KMgH₃(110), with [1-100] along [1-10], in 89.3 Å² and 260 atoms; the film is strained by +2.2% and +0.1% in the plane and −0.1% along its normal", "values": {"valence_offset_eV": 0.3, "conduction_offset_eV": -1.87, "work_of_separation_J_per_m2": 0.25, "shortest_distance_across_A": 2.71, "interface_dipole_eV": 0.09, "alignment": "straddling (type I), with the lower conduction edge in MoS₂ and the higher valence edge in MoS₂"}, "standard_errors": {}, "definitions": {"valence_offset_eV": "The film's valence edge less the substrate's.", "conduction_offset_eV": "The film's conduction edge less the substrate's.", "work_of_separation_J_per_m2": "The energy to part the interface into two relaxed slabs, with the film still strained.", "shortest_distance_across_A": "The shortest distance between an atom of the substrate and one of the film.", "interface_dipole_eV": "How far joining raises the film's levels against the substrate's, from where a common vacuum level puts them."}, "search": ["the learned potential PET-MAD, with D3's dispersion, relaxed 32 placings, and has a work of separation of 0.39 J/m² for this one", "KMgH₃ ends, before relaxing and in one cell of its face, in H, KMgH at 1.4 Å, H₂ at 2.8 Å (the cut goes through a plane of H₂, and leaves it partly filled, with H)", "MoS₂ ends, before relaxing and in one cell of its face, in S, Mo at 1.6 Å"], "other_endings": [], "bonding": "shortest distance across 2.71 Å (S–H, the film's atom first); contacts within 1.17 times their covalent radii and 0.7 Å of both atoms' shortest: S–K 5.6 per nm² at 3.33–3.52 Å", "structure": {"cell_A": [[0.0, 5.619, 0.0], [-15.894, 0.0, 0.0], [0.0, 0.0, 56.0]], "symbols": "H K Mg H H H K Mg H H H K Mg H H H K Mg H H H K Mg H H H K Mg H H H K Mg H H H K Mg H H H K Mg H H H K Mg H H H K Mg H H H K Mg H H H K Mg H H H K Mg H H H K Mg H H H K Mg H H H K Mg H H H K Mg H H H K Mg H H H K Mg H H H K Mg H H H K Mg H H H K Mg H H H K Mg H H H K Mg H H H K Mg H H H K Mg H H H K Mg H H S Mo S S Mo S S Mo S S Mo S S Mo S S Mo S S Mo S S Mo S S Mo S S Mo S S Mo S S Mo S S Mo S S Mo S S Mo S S Mo S S Mo S S Mo S S Mo S S Mo S S Mo S S Mo S S Mo S S Mo S S Mo S S Mo S S Mo S S Mo S S Mo S S Mo S S Mo S S Mo S S Mo S S Mo S S Mo S S Mo S S Mo S S Mo S S Mo S S Mo S", "substrate_atoms": 140, "positions_from_the_learned_potential_A": [[-9.94, 4.11, 6.51], [-11.92, 5.52, 7.53], [-9.93, 2.91, 7.87], [-11.92, 2.63, 7.86], [-9.94, 1.32, 9.05], [-9.94, 4.16, 9.29], [-11.92, 2.78, 10.59], [-9.93, 5.61, 10.55], [-11.92, 0.01, 10.56], [-9.93, 4.21, 11.97], [-9.93, 1.4, 11.97], [-11.92, 0.0, 13.37], [-9.93, 2.81, 13.37], [-11.92, 2.81, 13.37], [-9.93, 1.4, 14.78], [-9.93, 4.21, 14.78], [-11.92, 2.81, 16.18], [-9.93, 0.0, 16.18], [-11.92, 0.0, 16.18], [-9.93, 4.21, 17.59], [-9.93, 1.4, 17.59], [-11.92, 0.0, 18.99], [-9.93, 2.81, 18.99], [-11.92, 2.81, 18.99], [-9.93, 1.41, 20.39], [-9.93, 4.23, 20.35], [-11.92, 2.79, 21.76], [-9.93, 5.61, 21.8], [-11.91, 0.01, 21.77], [-9.93, 4.15, 23.04], [-9.93, 1.32, 23.29], [-11.82, 5.58, 24.88], [-9.91, 2.9, 24.47], [-11.89, 2.67, 24.53], [-9.86, 4.17, 25.75], [-5.96, 4.11, 6.51], [-7.95, 5.52, 7.53], [-5.96, 2.91, 7.87], [-7.95, 2.63, 7.86], [-5.96, 1.32, 9.05], [-5.96, 4.16, 9.29], [-7.95, 2.78, 10.59], [-5.96, 5.61, 10.55], [-7.95, 0.01, 10.56], [-5.96, 4.21, 11.97], [-5.96, 1.4, 11.97], [-7.95, 0.0, 13.37], [-5.96, 2.81, 13.37], [-7.95, 2.81, 13.37], [-5.96, 1.4, 14.78], [-5.96, 4.21, 14.78], [-7.95, 2.81, 16.18], [-5.96, 0.0, 16.18], [-7.95, 0.0, 16.18], [-5.96, 4.21, 17.59], [-5.96, 1.4, 17.59], [-7.95, 0.0, 18.99], [-5.96, 2.81, 18.99], [-7.95, 2.81, 18.99], [-5.96, 1.41, 20.4], [-5.96, 4.23, 20.35], [-7.95, 2.79, 21.76], [-5.96, 5.61, 21.8], [-7.95, 0.01, 21.76], [-5.97, 4.15, 23.04], [-5.97, 1.33, 23.29], [-7.96, 5.56, 24.9], [-5.99, 2.91, 24.47], [-7.95, 2.63, 24.49], [-6.06, 4.18, 25.74], [-1.99, 4.11, 6.51], [-3.98, 5.52, 7.53], [-1.99, 2.91, 7.87], [-3.98, 2.63, 7.86], [-1.99, 1.32, 9.05], [-1.99, 4.16, 9.29], [-3.98, 2.78, 10.59], [-1.99, 5.61, 10.55], [-3.98, 0.01, 10.56], [-1.99, 4.21, 11.97], [-1.99, 1.4, 11.97], [-3.97, 0.0, 13.37], [-1.99, 2.81, 13.37], [-3.97, 2.81, 13.37], [-1.99, 1.4, 14.78], [-1.99, 4.21, 14.78], [-3.97, 2.81, 16.18], [-1.99, 0.0, 16.18], [-3.97, 0.0, 16.18], [-1.99, 4.21, 17.59], [-1.99, 1.4, 17.59], [-3.97, 0.0, 18.99], [-1.99, 2.81, 18.99], [-3.97, 2.81, 18.99], [-1.99, 1.42, 20.4], [-1.99, 4.24, 20.33], [-3.98, 2.79, 21.77], [-1.99, 5.61, 21.82], [-3.98, 0.01, 21.78], [-1.99, 4.12, 22.98], [-1.99, 1.34, 23.32], [-4.08, 5.58, 24.87], [-2.0, 2.98, 24.48], [-4.0, 2.69, 24.54], [-2.05, 4.38, 25.61], [-13.91, 4.11, 6.51], [-0.0, 5.52, 7.53], [-13.91, 2.91, 7.87], [-0.0, 2.63, 7.86], [-13.91, 1.32, 9.05], [-13.91, 4.16, 9.29], [-0.0, 2.78, 10.59], [-13.91, 5.61, 10.55], [-0.0, 0.01, 10.56], [-13.91, 4.21, 11.97], [-13.91, 1.4, 11.97], [0.0, 0.0, 13.37], [-13.91, 2.81, 13.37], [0.0, 2.81, 13.37], [-13.91, 1.4, 14.78], [-13.91, 4.21, 14.78], [0.0, 2.81, 16.18], [-13.91, 0.0, 16.18], [0.0, 0.0, 16.18], [-13.91, 4.21, 17.59], [-13.91, 1.4, 17.59], [0.0, 0.0, 18.99], [-13.91, 2.81, 18.99], [0.0, 2.81, 18.99], [-13.9, 1.42, 20.4], [-13.91, 4.24, 20.34], [-0.0, 2.8, 21.77], [-13.9, 5.61, 21.81], [-15.89, 0.02, 21.78], [-13.9, 4.13, 23.0], [-13.9, 1.34, 23.32], [-15.88, 5.61, 24.83], [-13.87, 2.96, 24.48], [-15.89, 2.72, 24.57], [-13.81, 4.34, 25.64], [-1.68, 5.25, 49.49], [-0.09, 0.57, 47.94], [-1.68, 5.25, 46.4], [-0.08, 0.56, 43.35], [-1.67, 5.24, 41.8], [-0.08, 0.56, 40.26], [-1.67, 5.23, 37.15], [-0.08, 0.56, 35.61], [-1.67, 5.24, 34.06], [-0.08, 0.51, 31.1], [-1.67, 5.2, 29.54], [-0.08, 0.54, 28.01], [-4.85, 5.25, 49.49], [-3.27, 0.57, 47.94], [-4.86, 5.25, 46.4], [-3.26, 0.56, 43.35], [-4.85, 5.24, 41.8], [-3.26, 0.56, 40.26], [-4.85, 5.23, 37.15], [-3.26, 0.56, 35.61], [-4.85, 5.24, 34.06], [-3.29, 0.53, 31.05], [-4.84, 5.22, 29.46], [-3.22, 0.55, 27.97], [-3.27, 2.44, 49.49], [-1.68, 3.38, 47.94], [-3.27, 2.44, 46.4], [-1.67, 3.37, 43.35], [-3.26, 2.43, 41.8], [-1.67, 3.37, 40.26], [-3.26, 2.43, 37.15], [-1.67, 3.37, 35.61], [-3.26, 2.43, 34.06], [-1.68, 3.34, 31.11], [-3.25, 2.41, 29.53], [-1.64, 3.32, 28.02], [-8.03, 5.25, 49.49], [-6.44, 0.57, 47.94], [-8.03, 5.25, 46.4], [-6.44, 0.56, 43.35], [-8.03, 5.24, 41.8], [-6.44, 0.56, 40.26], [-8.03, 5.23, 37.15], [-6.44, 0.56, 35.61], [-8.03, 5.24, 34.06], [-6.46, 0.56, 30.98], [-8.03, 5.23, 29.4], [-6.4, 0.57, 27.88], [-6.44, 2.44, 49.49], [-4.86, 3.38, 47.94], [-6.44, 2.44, 46.4], [-4.85, 3.37, 43.35], [-6.44, 2.43, 41.8], [-4.85, 3.37, 40.26], [-6.44, 2.43, 37.15], [-4.85, 3.37, 35.61], [-6.44, 2.43, 34.06], [-4.88, 3.36, 31.03], [-6.43, 2.43, 29.43], [-4.79, 3.35, 27.94], [-11.21, 5.25, 49.49], [-9.62, 0.57, 47.94], [-11.21, 5.25, 46.4], [-9.62, 0.56, 43.35], [-11.21, 5.24, 41.8], [-9.62, 0.56, 40.26], [-11.21, 5.23, 37.15], [-9.62, 0.56, 35.61], [-11.21, 5.24, 34.06], [-9.6, 0.56, 30.97], [-11.21, 5.22, 29.44], [-9.64, 0.57, 27.87], [-9.62, 2.44, 49.49], [-8.03, 3.38, 47.94], [-9.62, 2.44, 46.4], [-8.03, 3.37, 43.35], [-9.62, 2.43, 41.8], [-8.03, 3.37, 40.26], [-9.62, 2.43, 37.15], [-8.03, 3.37, 35.61], [-9.62, 2.43, 34.06], [-8.03, 3.38, 30.97], [-9.62, 2.43, 29.42], [-8.02, 3.36, 27.88], [-14.39, 5.25, 49.49], [-12.8, 0.57, 47.94], [-14.39, 5.25, 46.4], [-12.8, 0.56, 43.35], [-14.39, 5.24, 41.8], [-12.8, 0.56, 40.26], [-14.39, 5.23, 37.15], [-12.8, 0.56, 35.61], [-14.39, 5.24, 34.06], [-12.77, 0.53, 31.04], [-14.39, 5.2, 29.53], [-12.84, 0.55, 27.95], [-12.8, 2.44, 49.49], [-11.21, 3.38, 47.94], [-12.8, 2.44, 46.4], [-11.21, 3.37, 43.35], [-12.8, 2.43, 41.8], [-11.21, 3.37, 40.26], [-12.8, 2.43, 37.15], [-11.21, 3.37, 35.61], [-12.8, 2.43, 34.06], [-11.18, 3.37, 31.01], [-12.8, 2.41, 29.5], [-11.26, 3.35, 27.92], [-0.09, 2.44, 49.49], [-14.39, 3.38, 47.94], [-0.09, 2.44, 46.4], [-14.39, 3.37, 43.35], [-0.08, 2.43, 41.8], [-14.39, 3.37, 40.26], [-0.08, 2.43, 37.15], [-14.39, 3.37, 35.61], [-0.08, 2.43, 34.06], [-14.36, 3.35, 31.09], [-0.08, 2.39, 29.58], [-14.43, 3.32, 28.01]], "relaxed_positions_A": [[-9.94, 4.11, 6.51], [-11.92, 5.52, 7.53], [-9.93, 2.91, 7.87], [-11.92, 2.63, 7.86], [-9.94, 1.32, 9.05], [-9.94, 4.16, 9.29], [-11.92, 2.78, 10.59], [-9.93, 5.61, 10.55], [-11.92, 0.01, 10.56], [-9.93, 4.21, 11.97], [-9.93, 1.4, 11.97], [-11.92, 0.0, 13.37], [-9.93, 2.81, 13.37], [-11.92, 2.81, 13.37], [-9.93, 1.4, 14.78], [-9.93, 4.21, 14.78], [-11.92, 2.81, 16.18], [-9.93, 0.0, 16.18], [-11.92, 0.0, 16.18], [-9.93, 4.21, 17.59], [-9.93, 1.4, 17.59], [-11.92, 0.0, 18.99], [-9.93, 2.81, 18.99], [-11.92, 2.81, 18.99], [-9.93, 1.42, 20.42], [-9.93, 4.23, 20.36], [-11.92, 2.8, 21.76], [-9.93, 5.62, 21.81], [-11.91, 0.02, 21.8], [-9.93, 4.17, 23.05], [-9.93, 1.33, 23.33], [-11.84, 5.59, 24.85], [-9.92, 2.93, 24.47], [-11.91, 2.69, 24.58], [-9.88, 4.18, 25.77], [-5.96, 4.11, 6.51], [-7.95, 5.52, 7.53], [-5.96, 2.91, 7.87], [-7.95, 2.63, 7.86], [-5.96, 1.32, 9.05], [-5.96, 4.16, 9.29], [-7.95, 2.78, 10.59], [-5.96, 5.61, 10.55], [-7.95, 0.01, 10.56], [-5.96, 4.21, 11.97], [-5.96, 1.4, 11.97], [-7.95, 0.0, 13.37], [-5.96, 2.81, 13.37], [-7.95, 2.81, 13.37], [-5.96, 1.4, 14.78], [-5.96, 4.21, 14.78], [-7.95, 2.81, 16.18], [-5.96, 0.0, 16.18], [-7.95, 0.0, 16.18], [-5.96, 4.21, 17.59], [-5.96, 1.4, 17.59], [-7.95, 0.0, 18.99], [-5.96, 2.81, 18.99], [-7.95, 2.81, 18.99], [-5.96, 1.42, 20.42], [-5.96, 4.23, 20.36], [-7.95, 2.8, 21.76], [-5.97, 5.62, 21.81], [-7.95, 0.02, 21.8], [-5.96, 4.16, 23.04], [-5.96, 1.34, 23.33], [-7.96, 5.58, 24.89], [-5.98, 2.94, 24.47], [-7.95, 2.65, 24.53], [-6.04, 4.21, 25.75], [-1.99, 4.11, 6.51], [-3.98, 5.52, 7.53], [-1.99, 2.91, 7.87], [-3.98, 2.63, 7.86], [-1.99, 1.32, 9.05], [-1.99, 4.16, 9.29], [-3.98, 2.78, 10.59], [-1.99, 5.61, 10.55], [-3.98, 0.01, 10.56], [-1.99, 4.21, 11.97], [-1.99, 1.4, 11.97], [-3.97, 0.0, 13.37], [-1.99, 2.81, 13.37], [-3.97, 2.81, 13.37], [-1.99, 1.4, 14.78], [-1.99, 4.21, 14.78], [-3.97, 2.81, 16.18], [-1.99, 0.0, 16.18], [-3.97, 0.0, 16.18], [-1.99, 4.21, 17.59], [-1.99, 1.4, 17.59], [-3.97, 0.0, 18.99], [-1.99, 2.81, 18.99], [-3.97, 2.81, 18.99], [-1.99, 1.43, 20.42], [-1.99, 4.24, 20.35], [-3.97, 2.8, 21.76], [-1.99, 5.63, 21.81], [-3.98, 0.02, 21.8], [-1.98, 4.15, 22.99], [-1.99, 1.37, 23.33], [-4.05, 5.6, 24.82], [-2.0, 3.0, 24.48], [-3.98, 2.7, 24.59], [-2.03, 4.42, 25.62], [-13.91, 4.11, 6.51], [-0.0, 5.52, 7.53], [-13.91, 2.91, 7.87], [-0.0, 2.63, 7.86], [-13.91, 1.32, 9.05], [-13.91, 4.16, 9.29], [-0.0, 2.78, 10.59], [-13.91, 5.61, 10.55], [-0.0, 0.01, 10.56], [-13.91, 4.21, 11.97], [-13.91, 1.4, 11.97], [0.0, 0.0, 13.37], [-13.91, 2.81, 13.37], [0.0, 2.81, 13.37], [-13.91, 1.4, 14.78], [-13.91, 4.21, 14.78], [0.0, 2.81, 16.18], [-13.91, 0.0, 16.18], [0.0, 0.0, 16.18], [-13.91, 4.21, 17.59], [-13.91, 1.4, 17.59], [0.0, 0.0, 18.99], [-13.91, 2.81, 18.99], [0.0, 2.81, 18.99], [-13.9, 1.43, 20.42], [-13.9, 4.24, 20.35], [-0.0, 2.81, 21.77], [-13.9, 5.63, 21.81], [-15.89, 0.03, 21.8], [-13.91, 4.15, 23.0], [-13.9, 1.36, 23.33], [-15.88, 5.62, 24.75], [-13.89, 2.99, 24.48], [-15.89, 2.73, 24.63], [-13.85, 4.38, 25.64], [-1.67, 5.18, 49.61], [-0.08, 0.51, 48.06], [-1.67, 5.19, 46.51], [-0.08, 0.5, 43.47], [-1.67, 5.17, 41.92], [-0.08, 0.5, 40.38], [-1.67, 5.17, 37.27], [-0.08, 0.49, 35.73], [-1.67, 5.17, 34.18], [-0.08, 0.47, 31.13], [-1.67, 5.16, 29.57], [-0.09, 0.5, 28.04], [-4.85, 5.18, 49.61], [-3.26, 0.51, 48.06], [-4.85, 5.19, 46.51], [-3.26, 0.5, 43.47], [-4.85, 5.17, 41.92], [-3.26, 0.5, 40.38], [-4.85, 5.17, 37.27], [-3.26, 0.49, 35.73], [-4.85, 5.17, 34.18], [-3.28, 0.48, 31.1], [-4.85, 5.18, 29.51], [-3.23, 0.51, 28.01], [-3.26, 2.38, 49.61], [-1.67, 3.32, 48.06], [-3.26, 2.38, 46.51], [-1.67, 3.31, 43.47], [-3.26, 2.37, 41.92], [-1.67, 3.31, 40.38], [-3.26, 2.36, 37.27], [-1.67, 3.3, 35.73], [-3.26, 2.36, 34.18], [-1.68, 3.3, 31.14], [-3.26, 2.36, 29.59], [-1.65, 3.27, 28.06], [-8.03, 5.18, 49.61], [-6.44, 0.51, 48.06], [-8.03, 5.19, 46.51], [-6.44, 0.5, 43.47], [-8.03, 5.17, 41.92], [-6.44, 0.5, 40.38], [-8.03, 5.17, 37.27], [-6.44, 0.49, 35.73], [-8.03, 5.17, 34.18], [-6.46, 0.51, 31.03], [-8.03, 5.19, 29.46], [-6.41, 0.53, 27.94], [-6.44, 2.38, 49.61], [-4.85, 3.32, 48.06], [-6.44, 2.38, 46.51], [-4.85, 3.31, 43.47], [-6.44, 2.37, 41.92], [-4.85, 3.31, 40.38], [-6.44, 2.36, 37.27], [-4.85, 3.3, 35.73], [-6.44, 2.36, 34.18], [-4.88, 3.32, 31.08], [-6.44, 2.39, 29.5], [-4.8, 3.3, 27.99], [-11.21, 5.18, 49.61], [-9.62, 0.51, 48.06], [-11.21, 5.19, 46.51], [-9.62, 0.5, 43.47], [-11.21, 5.17, 41.92], [-9.62, 0.5, 40.38], [-11.21, 5.17, 37.27], [-9.62, 0.49, 35.73], [-11.21, 5.17, 34.18], [-9.6, 0.51, 31.02], [-11.21, 5.18, 29.49], [-9.64, 0.53, 27.93], [-9.62, 2.38, 49.61], [-8.03, 3.32, 48.06], [-9.62, 2.38, 46.51], [-8.03, 3.31, 43.47], [-9.62, 2.37, 41.92], [-8.03, 3.31, 40.38], [-9.62, 2.36, 37.27], [-8.03, 3.3, 35.73], [-9.62, 2.36, 34.18], [-8.03, 3.34, 31.02], [-9.62, 2.39, 29.49], [-8.02, 3.31, 27.93], [-14.39, 5.18, 49.61], [-12.8, 0.51, 48.06], [-14.39, 5.19, 46.51], [-12.8, 0.5, 43.47], [-14.39, 5.17, 41.92], [-12.8, 0.5, 40.38], [-14.39, 5.17, 37.27], [-12.8, 0.49, 35.73], [-14.39, 5.17, 34.18], [-12.77, 0.49, 31.08], [-14.39, 5.16, 29.56], [-12.84, 0.51, 28.0], [-12.8, 2.38, 49.61], [-11.21, 3.32, 48.06], [-12.8, 2.38, 46.51], [-11.21, 3.31, 43.47], [-12.8, 2.37, 41.92], [-11.21, 3.31, 40.38], [-12.8, 2.36, 37.27], [-11.21, 3.3, 35.73], [-12.8, 2.36, 34.18], [-11.18, 3.33, 31.06], [-12.8, 2.37, 29.57], [-11.25, 3.3, 27.97], [-0.08, 2.38, 49.61], [-14.39, 3.32, 48.06], [-0.08, 2.38, 46.51], [-14.39, 3.31, 43.47], [-0.08, 2.37, 41.92], [-14.39, 3.31, 40.38], [-0.08, 2.36, 37.27], [-14.39, 3.3, 35.73], [-0.08, 2.36, 34.18], [-14.37, 3.31, 31.14], [-0.08, 2.35, 29.62], [-14.42, 3.28, 28.05]], "largest_force_eV_per_A": 0.054}, "notes_on_the_results": {"warnings": ["KMgH₃'s bare levels, and so the dipole, are those of its partly filled plane, and may be far from a real surface's. So may the line-up, where the crystals hardly bond."]}, "run_times": ["structure search with the learned potential PET-MAD and D3 (260 atoms): 544 s on 16 vCPUs (AMD EPYC).", "r²SCAN+rVV10 potentials and edges of a bulk crystal in our DFT code, 2 runs (5 to 6 atoms): 5 to 7 s each on 16 vCPUs (AMD EPYC, Intel Xeon).", "HSE06 band edges of a bulk crystal in our DFT code, 2 runs (5 to 6 atoms): 4 to 6 s each on 16 vCPUs (AMD EPYC, Intel Xeon).", "r²SCAN+rVV10 relaxation of a slab in our DFT code, 3 runs (120 to 260 atoms): 143 to 1,406 s each on 16 vCPUs (AMD EPYC).", "r²SCAN+rVV10 single point of a slab in our DFT code, 3 runs (120 to 260 atoms): 69 to 368 s each on 16 vCPUs (AMD EPYC)."]}